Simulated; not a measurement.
{"title": "Ordered monolayers of R–NH₂ (R = 1H,1H,2H,2H-perfluorodecyl) on bare Pt(111)", "method": "Plane-wave PAW DFT in VASP 6.6.1, at 0 K with no vibrations. rev-vdW-DF2 relaxed the structures, and r²SCAN+rVV10, optB88-vdW and BEEF-vdW are single points on those. The three vdW-DFs use VASP's recommended PAW datasets at 500 eV, and r²SCAN+rVV10 harder ones at 600 eV. The single points have real-space projectors, a dipole correction and on a metal a finer mesh of k-points than the relaxations. Smearing is Gaussian, of 0.15 eV on a metal and otherwise 0.03, and energies are extrapolated to none. At each density, rigid molecules with extended chains were packed from random starts, the learned potential PET-MAD-S with D3 relaxed and varied the best of those, and DFT relaxed the lowest few. The free molecule is the lowest of up to four conformers, with its chain extended.", "known_errors": "This kind of calculation missed our marks against measured monolayers, each of which was compared at its measured density, or else at the one with the lowest energy per molecule. For 33 layers the change of work function was off by 0.5 to 0.6 eV (69 to 87%, by the functional), mostly too negative, which is about as poor as guessing one value. Only 8 of those were measured from a clean face, and there rev-vdW-DF2 was off by 0.4 eV (56%). The tilts of 22 were off by 23° (109%), mostly too large. The thicknesses of 13 were off by 18%, and the densities of 18 by 19%, both mostly too small. The energies are unchecked. A second, harder search of 55 random layers found a packing over 0.1 eV lower for 3 of them, by up to 0.3 eV (16%). It moved their changes of work function, which depend strongly on the packing, by about 0.14 eV (12%) on average, and by up to 1.6 eV. Finer k-points moved 16 layers' energies by at most 0.02 eV (0.3% on average). The layer is a perfect crystal with at most three molecules in its cell, on a flat face. So small a cell can space the heads unevenly, which overstates a layer's crowding. A real layer has disordered chains, domains and pinholes, and may rebuild the face, as thiolates do on Cu, Ag and Au by binding adatoms. The search started from the stated form of the head, with acidic protons free to move, so another form may be lower. No barrier to forming the layer, or to its falling apart, was calculated. The energies leave out the entropy that a gas loses on binding, and any solvent, so they don't by themselves say which density forms. ", "face": {"name": "bare Pt(111)", "made": "The slab was cut from the bulk crystal, with 4 atomic layers. The lowest 2 are held at the bulk's places. It keeps the lattice constants of r²SCAN+rVV10, and was relaxed again in each layer's own cell."}, "molecule": {"formula": "C₁₀H₆F₁₇N", "smiles": "NCCC(F)(F)C(F)(F)C(F)(F)C(F)(F)C(F)(F)C(F)(F)C(F)(F)C(F)(F)F", "R": "1H,1H,2H,2H-perfluorodecyl"}, "equation": "R–NH₂ → RNH₂*", "notation": "* marks what is on the face, and a negative energy is downhill from the clean face and the gas. A tilt is from the face's normal, and the thickness runs from the clean face's highest atom to each molecule's highest, both other than H, and is averaged over the cell's molecules. The change of work function is that of the vacuum level over the face, against that under the slab.", "layers": [{"molecules_per_nm²": 3.75, "area_per_molecule_Å²": 26.7, "molecules_in_the_cell": 1, "k_points": "9×9", "energy_of_the_equation_per_molecule_eV": {"rev-vdW-DF2": -1.73, "r²SCAN+rVV10": -2.13, "optB88-vdW": -2.24, "BEEF-vdW": -1.47}, "energy_per_area_in_rev-vdW-DF2_eV_per_nm²": -6.5, "change_of_work_function_eV": {"rev-vdW-DF2": -2.08, "r²SCAN+rVV10": -2.12, "optB88-vdW": -2.07, "BEEF-vdW": -1.97}, "work_function_of_the_clean_slab_eV": {"rev-vdW-DF2": 5.97, "r²SCAN+rVV10": 5.83, "optB88-vdW": 5.98, "BEEF-vdW": 5.91}, "tilt_of_each_tail_degrees": [29], "thickness_Å": 14.2, "gauche_bonds_within_the_cell's_tails": 0, "each_molecule's_bonds_to_the_face_Å": ["N–Pt 2.18"], "packings_relaxed_with_the_potential": 69, "DFT's_other_packings_above_it_eV_per_molecule": [0.0, 0.03]}, {"molecules_per_nm²": 3.0, "area_per_molecule_Å²": 33.4, "molecules_in_the_cell": 1, "k_points": "6×9", "energy_of_the_equation_per_molecule_eV": {"rev-vdW-DF2": -1.85, "r²SCAN+rVV10": -2.29, "optB88-vdW": -2.35, "BEEF-vdW": -1.45}, "energy_per_area_in_rev-vdW-DF2_eV_per_nm²": -5.5, "change_of_work_function_eV": {"rev-vdW-DF2": -1.34, "r²SCAN+rVV10": -1.35, "optB88-vdW": -1.32, "BEEF-vdW": -1.24}, "work_function_of_the_clean_slab_eV": {"rev-vdW-DF2": 5.98, "r²SCAN+rVV10": 5.84, "optB88-vdW": 5.99, "BEEF-vdW": 5.92}, "tilt_of_each_tail_degrees": [47], "thickness_Å": 11.9, "gauche_bonds_within_the_cell's_tails": 0, "each_molecule's_bonds_to_the_face_Å": ["N–Pt 2.16"], "packings_relaxed_with_the_potential": 80, "DFT's_other_packings_above_it_eV_per_molecule": [0.0, 0.09]}, {"molecules_per_nm²": 2.5, "area_per_molecule_Å²": 40.0, "molecules_in_the_cell": 1, "k_points": "6×8", "energy_of_the_equation_per_molecule_eV": {"rev-vdW-DF2": -2.01, "r²SCAN+rVV10": -2.37, "optB88-vdW": -2.47, "BEEF-vdW": -1.67}, "energy_per_area_in_rev-vdW-DF2_eV_per_nm²": -5.0, "change_of_work_function_eV": {"rev-vdW-DF2": -1.43, "r²SCAN+rVV10": -1.44, "optB88-vdW": -1.41, "BEEF-vdW": -1.35}, "work_function_of_the_clean_slab_eV": {"rev-vdW-DF2": 5.99, "r²SCAN+rVV10": 5.84, "optB88-vdW": 6.0, "BEEF-vdW": 5.92}, "tilt_of_each_tail_degrees": [55], "thickness_Å": 10.6, "gauche_bonds_within_the_cell's_tails": 0, "each_molecule's_bonds_to_the_face_Å": ["N–Pt 2.14"], "packings_relaxed_with_the_potential": 80, "DFT's_other_packings_above_it_eV_per_molecule": [0.01, 0.2]}], "between_the_densities": {"molecules_per_nm²_with_the_lowest_energy_per_molecule": {"rev-vdW-DF2": 2.5, "r²SCAN+rVV10": 2.5, "optB88-vdW": 2.5, "BEEF-vdW": 2.5}, "one_density_is_within_0.05_eV_of_the_lowest_in_every_method": true, "energy_of_each_added_molecule_eV": {"from 2.50 to 3.00 per nm²": {"rev-vdW-DF2": -1.1, "r²SCAN+rVV10": -1.9, "optB88-vdW": -1.8, "BEEF-vdW": -0.3}, "from 3.00 to 3.75 per nm²": {"rev-vdW-DF2": -1.3, "r²SCAN+rVV10": -1.5, "optB88-vdW": -1.8, "BEEF-vdW": -1.6}}, "note": "An added molecule's energy is a small difference between two layers, which magnifies their errors several times."}, "structure_of_one_layer": {"molecules_per_nm²": 3.0, "cell_Å": [[-6.939, 2.404, 0.0], [0.0, -4.807, 0.0], [0.0, 0.0, 42.0]], "atoms_Å": ["Pt -1.39 -0.80 1.00 held", "Pt 0.00 -1.60 3.27 held", "Pt -5.58 0.01 5.56", "Pt -4.19 -0.79 7.85", "Pt -2.78 -3.21 1.00 held", "Pt -1.39 -4.01 3.27 held", "Pt -0.02 0.02 5.57", "Pt -5.58 1.62 7.85", "Pt -5.55 1.60 1.00 held", "Pt -4.16 0.80 3.27 held", "Pt -2.80 0.00 5.52", "Pt -1.46 -0.79 7.82", "Pt 0.00 -3.21 1.00 held", "Pt -5.55 -1.60 3.27 held", "Pt -4.18 -2.40 5.53", "Pt -2.85 -3.19 7.83", "Pt -4.16 -0.80 1.00 held", "Pt -2.78 -1.60 3.27 held", "Pt -1.39 -2.41 5.57", "Pt -0.06 -3.18 7.96", "N -6.80 -0.84 10.10", "C -7.58 -1.86 10.84", "C -9.04 -1.48 11.08", "C -9.24 -0.77 12.40", "F -8.57 0.45 12.40", "F -8.70 -1.51 13.43", "C -10.74 -0.49 12.75", "F -11.17 0.56 11.97", "F -11.48 -1.59 12.40", "C -11.01 -0.17 14.26", "F -10.72 -1.28 15.00", "F -10.16 0.84 14.63", "C -12.48 0.25 14.61", "F -12.75 1.44 13.98", "F -13.33 -0.70 14.12", "C -12.76 0.42 16.15", "F -11.88 1.35 16.64", "F -12.53 -0.77 16.78", "C -14.22 0.88 16.51", "F -15.09 -0.06 16.04", "F -14.48 2.06 15.89", "C -14.50 1.06 18.04", "F -14.26 -0.12 18.69", "F -13.66 2.01 18.54", "C -15.96 1.49 18.39", "F -16.85 0.53 18.03", "F -16.04 1.68 19.73", "F -16.30 2.64 17.77", "H -5.79 -1.03 10.20", "H -6.96 0.10 10.49", "H -7.07 -2.09 11.80", "H -7.57 -2.76 10.21", "H -9.42 -0.84 10.25", "H -9.65 -2.39 11.08"]}, "run_times": ["rev-vdW-DF2 relaxation of a molecule in VASP, with the learned potential PET-MAD-S choosing the steps, 2 runs (34 atoms): 573 to 950 s each on 32 vCPUs (AMD EPYC, Intel Xeon).", "single points of a molecule in VASP, in rev-vdW-DF2, optB88-vdW, BEEF-vdW (34 atoms): 1,063 s on 32 vCPUs (AMD EPYC).", "single points of a molecule in VASP, in r²SCAN+rVV10 (34 atoms): 461 s on 32 vCPUs (AMD EPYC).", "search over packings with the learned potential PET-MAD-S and D3, 3 runs (50 to 58 atoms): 324 to 415 s each on 16 vCPUs (AMD EPYC).", "rev-vdW-DF2 relaxation in VASP, with the learned potential PET-MAD-S choosing the steps, 11 runs (16 to 50 atoms): 542 to 5,708 s each on 16 vCPUs (AMD EPYC, Intel Xeon).", "single points in VASP, in rev-vdW-DF2, optB88-vdW, BEEF-vdW, 7 runs (16 to 50 atoms): 1,531 to 4,036 s each on 16 vCPUs (AMD EPYC, Intel Xeon).", "single points in VASP, in r²SCAN+rVV10, 6 runs (16 to 58 atoms): 3,025 to 7,476 s each on 32 vCPUs (AMD EPYC, Intel Xeon).", "single points in VASP, in rev-vdW-DF2, with spin (50 atoms): 2,427 s on 16 vCPUs (AMD EPYC).", "rev-vdW-DF2 relaxation in VASP, with the learned potential PET-MAD-S choosing the steps, 6 runs (54 to 58 atoms): 1,464 to 2,838 s each on 32 vCPUs (AMD EPYC, Intel Xeon).", "single points in VASP, in rev-vdW-DF2, optB88-vdW, BEEF-vdW, 3 runs (54 to 58 atoms): 2,957 to 3,681 s each on 32 vCPUs (AMD EPYC).", "single points in VASP, in rev-vdW-DF2, with spin, 2 runs (54 to 58 atoms): 812 to 1,687 s each on 32 vCPUs (AMD EPYC)."]}